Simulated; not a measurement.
{"subject": "Segregation of Mg to the Σ7 (0001) twist boundary of Ru (hcp)", "series": ["Guests at the Σ7 (0001) twist boundary of Ru (hcp), in which the guest changes", "Mg at the grain boundaries of Ru (hcp), in which the boundary changes", "Mg at the Σ7 (0001) twist boundary of hcp metals, in which the host changes"], "method": "Plane-wave PAW r²SCAN, at a cutoff of 450 eV, with no spin–orbit coupling, zero-point energy or entropy. The periodic cell has 252 sites and one guest for every 1.33 nm² of the boundary, 12.4 Å from its images. Its size is fixed, and its second boundary, whose atoms are held, is 12.9 Å away. The learned potential PET-MAD proposed forms at the boundary from 21 starts. r²SCAN relaxed 6 of those forms, mostly the likeliest to be lowest. The perfect crystal, in a cell of 96 sites, was searched likewise. The starts had the guest both on sites and in holes, and an atom that it replaces goes to the perfect crystal. A guest beside a vacancy wasn't tried, and a large one may lie lower there. Relaxations ran to 0.015 eV/Å, looser than the program's default, on 4 k-points with a Gaussian smearing of 0.25 eV. Each energy is a single point on 20 k-points, at a smearing of 0.15 eV, with a search for lower electronic states, extrapolated to no smearing. In those the program solves a few k-points and interpolates to the rest, which isn't its default, and the search's trials take a coarser mesh. The other cells' meshes are about as dense. The other methods are such single points on r²SCAN's lowest structures, scaled to their own volume of Ru: PBEsol (360 eV, lengths × 0.9954) and RPBE (360 eV, lengths × 1.0116). Neighbours are an element's atoms up to 1.25 times as far as its nearest. A segregation energy is a form's energy less that of the guest's lowest form in the perfect crystal, so a negative one means that the boundary binds it. Whether the guest would dissolve or precipitate isn't tested.", "known_errors": "In our tests on 14 cases in metals, twice the area moved the lowest segregation energy by 0.04 eV on average (6% of the mean size, and at most 0.20 eV), and the change in the work of separation by 0.05 eV on average (5% of the mean size, and at most 0.39 eV). Harder searches on other potentials found a form over 0.05 eV lower, in the bulk or at the boundary, in none of 40 random cases, and on the faces in 1 of 40.", "lab_check": "This sort missed its lab check, of segregation energies in metals. Differences between guests' enthalpies in one metal were off by 0.43 eV, or 139% of their measured size. The median of three of our higher-energy boundaries stood for a polycrystal. Ours is the lowest site's energy at 0 K, while a measurement is made hot, and averages over many sites.", "clean_boundary": {"method": "r²SCAN", "crystal": "hcp", "sigma": 7, "disorientation_deg": 21.79, "energy_J_m2": 1.159, "excess_volume_A": 0.14, "work_of_separation_J_m2": 4.52, "roomiest_hole_radius_A": 1.98, "roomiest_hole_radius_in_the_bulk_A": 1.89, "repeat_in_coincidence_cells": 1, "found_by": "A search of 5,149 trials on interatomic potentials, ranked by the learned PET-MAD, varied the grains' slide, the boundary's number of atoms and its repeat, at the crystal's composition. r²SCAN relaxed the lowest candidates, and this is the lowest of those that ended soundly, or the simplest that ties with it. Another form lies within 3% of its energy."}, "in_the_perfect_crystal": [{"form": "in place of Ru", "r²SCAN": {"site_without_the_guest": {"neighbours": "12 Ru at a mean 2.67 Å", "Voronoi_volume_A3": 13.5}, "guest_to_neighbours_A": {"Ru": [2.69, 2.69, 2.69, 2.69, 2.69, 2.69, 2.74, 2.74, 2.74, 2.74, 2.74, 2.74]}, "guest_Voronoi_volume_A3": 14.1, "largest_move_of_the_host_A": 0.05, "guest_Bader_charge_e": 1.6}}], "at_the_boundary": [{"form": "in place of Ru, 1.2 Å from the plane", "such_places_per_nm2": 13.54, "r²SCAN": {"site_without_the_guest": {"neighbours": "12 Ru at a mean 2.71 Å", "Voronoi_volume_A3": 14.0}, "guest_to_neighbours_A": {"Ru": [2.61, 2.72, 2.72, 2.72, 2.72, 2.72, 2.73, 2.75, 2.79, 2.81, 2.81, 3.03]}, "guest_Voronoi_volume_A3": 14.7, "guest_Bader_charge_e": 1.59}}, {"form": "in place of Ru, 1.2 Å from the plane (the roomiest site)", "such_places_per_nm2": 13.54, "r²SCAN": {"site_without_the_guest": {"neighbours": "10 Ru at a mean 2.65 Å", "Voronoi_volume_A3": 14.1}, "guest_to_neighbours_A": {"Ru": [2.5, 2.65, 2.66, 2.69, 2.72, 2.76, 2.81, 2.81, 2.81, 2.82, 3.01]}, "guest_Voronoi_volume_A3": 14.9, "largest_move_of_the_host_A": 0.11, "guest_Bader_charge_e": 1.59}}, {"form": "in place of Ru, 1.1 Å from the plane", "such_places_per_nm2": 4.51, "r²SCAN": {"site_without_the_guest": {"neighbours": "12 Ru at a mean 2.69 Å", "Voronoi_volume_A3": 13.8}, "guest_to_neighbours_A": {"Ru": [2.72, 2.72, 2.73, 2.73, 2.73, 2.73, 2.74, 2.74, 2.74, 2.77, 2.77, 2.77]}, "guest_Voronoi_volume_A3": 14.5, "largest_move_of_the_host_A": 0.08, "guest_Bader_charge_e": 1.59}}, {"form": "in place of Ru, 3.3 Å from the plane (the tightest site)", "such_places_per_nm2": 4.51, "r²SCAN": {"site_without_the_guest": {"neighbours": "12 Ru at a mean 2.66 Å", "Voronoi_volume_A3": 13.3}, "guest_to_neighbours_A": {"Ru": [2.68, 2.68, 2.68, 2.68, 2.68, 2.68, 2.71, 2.71, 2.72, 2.72, 2.72, 2.72]}, "guest_Voronoi_volume_A3": 13.9, "largest_move_of_the_host_A": 0.07, "guest_Bader_charge_e": 1.59}}, {"form": "in place of Ru, 3.3 Å from the plane", "such_places_per_nm2": 13.54, "r²SCAN": {"site_without_the_guest": {"neighbours": "12 Ru at a mean 2.66 Å", "Voronoi_volume_A3": 13.4}, "guest_to_neighbours_A": {"Ru": [2.64, 2.69, 2.7, 2.7, 2.71, 2.71, 2.72, 2.72, 2.72, 2.73, 2.73, 2.77]}, "guest_Voronoi_volume_A3": 14.1, "largest_move_of_the_host_A": 0.13, "guest_Bader_charge_e": 1.6}}, {"form": "in place of Ru, 3.2 Å from the plane", "such_places_per_nm2": 13.54, "r²SCAN": {"site_without_the_guest": {"neighbours": "12 Ru at a mean 2.67 Å", "Voronoi_volume_A3": 13.4}, "guest_to_neighbours_A": {"Ru": [2.61, 2.67, 2.68, 2.69, 2.69, 2.7, 2.71, 2.72, 2.73, 2.74, 2.77, 2.77]}, "guest_Voronoi_volume_A3": 14.0, "largest_move_of_the_host_A": 0.18, "guest_Bader_charge_e": 1.6}}], "cohesion": {"method": "The cell is parted at the weakest cut that was found for the clean boundary (others may be as weak) by 13 Å of vacuum, with a dipole correction, and relaxed. The change in the work of separation is the guest's energy on the faces less that in its lowest form at the boundary (Rice and Wang's measure), so a positive one strengthens it and a negative one embrittles it. This is ideal brittle parting, with no plasticity, and it matters only as far as the guest gathers there. r²SCAN relaxed 3 of the potential's forms on the faces.", "lab_check": "This sort passed its lab check, of the sign of a guest's effect on cohesion in metals. Most of those measurements are loose, and the size of the change is unchecked.", "with_the_guest_in_its_lowest_form_on_or_just_under_either_face": {"form": "in place of Ru, 0.5 Å beyond the outermost plane of a face", "r²SCAN": {"site_without_the_guest": {"neighbours": "9 Ru at a mean 2.66 Å"}, "guest_off_that_site_A": 0.52, "guest_to_neighbours_A": {"Ru": [2.83, 2.83, 2.83, 2.83, 2.83, 2.83, 2.99, 2.99, 2.99]}, "largest_move_of_the_host_A": 0.1, "guest_Bader_charge_e": 1.51, "change_in_work_function_eV": -0.1, "segregation_energy_eV": -1.8}, "change_in_work_of_separation_eV_per_guest": {"r²SCAN": -1.04, "PBEsol": -1.14, "RPBE": -0.92}, "at_this_coverage": {"r²SCAN": {"J_m2": -0.13, "percent_of_the_clean_work": -2.8}}, "agreement": "The methods agree on the sign. In r²SCAN, PBEsol and RPBE it lowers the work of separation of the boundary. They span 0.22 eV, or 19% of the largest."}, "with_the_guest_left_where_that_cut_finds_it": "the same form"}, "structure": {"about": "The lowest form at the boundary, relaxed in r²SCAN, in Å, from the guest outwards. The boundary is normal to z.", "cell": [[12.392, 0.0, 0.0], [-6.196, 10.732, 0.0], [0.0, 0.0, 25.844]], "atoms": "Mg 0.00 0.00 0.00; Ru -1.29 -0.01 2.27; Ru 2.67 -0.50 -0.08; Ru 1.43 0.51 -2.26; Ru 1.75 2.08 -0.09; Ru -1.82 -2.02 -0.12; Ru 1.48 0.54 2.22; Ru -0.33 -1.54 -2.23; Ru -1.24 1.02 -2.23; Ru -1.04 2.59 -0.11; Ru -2.76 0.53 -0.04; Ru 0.90 -2.66 -0.10; Ru 0.51 -1.97 2.24; Ru -0.25 2.53 2.22; Ru 2.31 -2.03 -2.18; Ru 0.53 3.03 -2.18; Ru -3.00 -1.01 -2.19; Ru -2.15 -2.59 2.26; Ru 3.22 -1.53 2.23; Ru -2.98 2.05 2.21; Ru -0.05 0.00 -4.31; Ru -0.04 1.02 4.32; Ru 2.31 3.08 2.23; Ru -3.89 -0.49 2.21; Ru 0.87 4.54 -0.12; Ru 4.07 0.01 -2.20; Ru 3.49 -3.06 -0.03; Ru 3.19 2.56 -2.21; Ru 4.40 1.60 -0.13; Ru -0.94 -1.54 4.33; Ru 0.53 -4.11 -2.21; Ru -2.13 -3.56 -2.21; Ru -1.00 -4.61 -0.13; Ru -3.88 1.54 -2.21; Ru 4.05 0.98 2.25; Ru -3.59 3.07 -0.11; Ru -2.13 3.60 -2.21; Ru -4.50 -1.54 -0.09; Ru 1.74 -1.02 4.32; Ru 2.61 -0.51 -4.33; Ru 1.72 2.04 -4.33; Ru 0.84 -2.56 -4.34; Ru -0.94 2.56 -4.34; Ru -2.71 0.51 -4.32; Ru -0.28 -4.60 2.24; Ru -1.82 -2.04 -4.35; Ru -2.70 0.51 4.36; Ru 2.31 -4.07 2.21; Ru 2.61 1.54 4.33; Ru 5.19 -1.05 -0.13; Ru 3.48 4.07 -0.04; Ru 1.69 -5.11 -0.10; Ru -5.30 0.97 -0.13; Ru -3.57 -4.05 -0.11; Ru -1.79 5.16 -0.13; Ru -2.15 4.55 2.25; Ru -1.80 3.05 4.31; Ru 0.85 -3.56 4.31; Ru 0.52 5.18 2.25; Ru 0.85 3.60 4.32; Ru -3.60 -2.04 4.32; Ru 4.96 -2.57 -2.20; Ru 3.19 -4.59 -2.20; Ru 2.32 5.11 -2.20; Ru -5.66 -0.53 -2.20; Ru 4.39 -0.52 4.32; Ru -1.81 -4.10 4.32; Ru -5.67 1.61 2.24; Ru -2.98 -5.10 2.21; Ru 3.48 -3.06 -4.30; Ru 4.38 1.54 -4.34; Ru 0.84 4.59 -4.33; Ru 3.50 -3.07 4.36; Ru -0.94 -4.60 -4.34; Ru -4.47 -1.53 -4.32; Ru -3.60 3.07 -4.33; Ru 5.92 -1.03 2.25; Ru 4.97 -3.59 2.22; Ru -1.23 0.00 6.45; Ru 1.43 0.51 6.43; Ru -4.77 4.09 2.15; Ru -0.34 -1.53 -6.48; Ru 1.43 0.51 -6.50; Ru -4.78 4.09 -2.25; Ru -1.23 1.02 -6.48; Ru -4.46 2.56 4.31; Ru 0.54 -2.04 6.46; Ru -5.35 0.02 4.31; Ru 5.25 -1.02 -4.34; Ru 3.49 4.09 -4.31; Ru 1.72 -5.11 -4.32; Ru 3.50 4.09 4.36; Ru -0.33 2.55 6.45; Ru -1.82 5.12 -4.34; Ru -3.60 -4.09 -4.32; Ru -5.36 1.02 -4.34; Ru 6.16 -3.59 -0.10; Ru 2.31 -2.04 -6.47; Ru 0.54 3.06 -6.46; Ru -6.24 3.56 -0.10; Ru -6.52 2.04 -2.20; Ru -3.00 -1.02 -6.47; Ru -2.11 -2.56 6.45; Ru 3.20 -1.53 6.44; Ru -3.00 2.04 6.44; Ru 2.32 3.07 6.44; Ru -3.88 -0.51 6.44; Ru -3.59 5.12 4.31; Ru 4.08 0.00 -6.48; Ru 3.19 2.56 -6.49; Ru 0.54 -4.09 -6.48; Ru -2.12 -3.57 -6.47; Ru -2.12 3.59 -6.48; Ru 4.09 1.02 6.46; Ru -3.88 1.53 -6.49; Ru -0.33 -4.60 6.45; Ru 6.15 -2.56 4.32; Ru 2.32 -4.09 6.44; Ru 5.87 -5.11 -2.20; Ru -2.11 4.59 6.45; Ru 0.54 5.12 6.45; Ru 6.14 -3.58 -4.32; Ru -6.25 3.58 -4.33; Ru 7.63 -3.07 2.15; Ru 5.25 -5.11 4.32; Ru 7.62 -3.07 -2.24; Ru -7.43 3.57 2.21; Ru 4.97 -2.56 -6.48; Ru 3.19 -4.60 -6.48; Ru 2.31 5.11 -6.48; Ru -7.14 2.05 4.32; Ru -0.05 0.01 -8.60; Ru -5.66 -0.52 -6.47; Ru -0.04 1.02 8.60; Ru -5.65 1.54 6.45; Ru -3.00 -5.11 6.44; Ru -0.94 -1.53 8.59; Ru 5.86 -1.02 6.45; Ru 1.73 -1.02 8.60; Ru -6.24 4.59 4.31; Ru 4.97 -3.57 6.44; Ru -4.76 4.09 6.42; Ru -2.70 0.51 -8.57; Ru -7.43 4.59 -2.20; Ru 2.60 -0.52 -8.61; Ru 1.73 2.04 -8.61; Ru 0.85 -2.57 -8.61; Ru -1.81 -2.03 -8.61; Ru -0.95 2.56 -8.61; Ru -4.77 4.09 -6.50; Ru -2.70 0.51 8.62; Ru 2.61 1.54 8.60; Ru -1.81 3.06 8.59; Ru 0.84 -3.57 8.59; Ru 0.84 3.58 8.59; Ru -6.53 2.04 -6.48; Ru -3.59 -2.04 8.60; Ru 4.38 -0.52 8.59; Ru -1.81 -4.09 8.59; Ru 3.49 -3.06 -8.56; Ru 4.39 1.55 -8.61; Ru 0.85 4.58 -8.61; Ru 3.50 -3.07 8.62; Ru -0.95 -4.60 -8.61; Ru -4.47 -1.54 -8.61; Ru -3.60 3.06 -8.61; Ru -4.47 2.56 8.60; Ru 3.49 4.09 -8.57; Ru 5.86 -5.11 -6.47; Ru -5.35 0.01 8.59; Ru 7.93 -4.59 4.31; Ru 5.24 -1.02 -8.61; Ru 3.50 4.09 8.62; Ru 1.73 -5.12 -8.61; Ru -1.81 5.13 -8.61; Ru -5.35 1.01 -8.61; Ru -3.60 -4.09 -8.61; Ru 7.62 -3.07 6.43; Ru -7.42 3.58 6.44; Ru 7.62 -3.07 -6.50; Ru -3.59 5.11 8.60; Ru -0.27 -1.52 -10.68; Ru 1.43 0.51 10.69; Ru -1.23 0.01 10.73; Ru -1.24 1.04 -10.71; Ru 1.43 0.51 -10.77; Ru -7.43 4.60 -6.49; Ru 6.15 -2.56 8.60; Ru 0.53 -2.03 10.73; Ru -0.32 2.55 10.73; Ru 0.52 3.00 -10.68; Ru 2.31 -2.06 -10.71; Ru 6.15 -3.57 -8.61; Ru -2.98 -1.02 -10.71; Ru -6.24 3.59 -8.61; Ru -2.12 -2.57 10.73; Ru 5.26 -5.11 8.59; Ru 3.19 -1.54 10.72; Ru -3.01 2.04 10.72; Ru -7.13 2.05 8.59; Ru 2.32 3.06 10.72; Ru -3.87 -0.51 10.73; Ru 4.04 0.05 -10.68; Ru -2.16 -3.52 -10.68; Ru 0.52 -4.16 -10.68; Ru 3.22 2.56 -10.71; Ru -2.16 3.63 -10.68; Ru -3.89 1.52 -10.71; Ru 4.07 1.01 10.73; Ru -6.24 4.60 8.60; Ru -0.32 -4.60 10.73; Ru 2.32 -4.09 10.72; Ru -2.12 4.58 10.73; Ru 0.53 5.13 10.73; Ru 4.96 -2.54 -10.71; Ru 2.31 5.10 -10.71; Ru 3.22 -4.60 -10.71; Ru -5.68 -0.58 -10.68; Ru -5.66 1.55 10.73; Ru -3.01 -5.12 10.73; Ru 5.87 -1.02 10.73; Ru 4.97 -3.57 10.72; Ru -4.77 4.09 10.68; Ru -4.77 4.09 -10.77; Ru 7.92 -4.60 8.60; Ru -6.47 2.06 -10.68; Ru -0.04 1.04 12.82; Ru -1.00 -1.52 12.79; Ru 1.71 -1.02 12.82; Ru -2.70 0.51 12.89; Ru 2.62 1.52 12.82; Ru 5.92 -5.10 -10.68; Ru -1.80 3.00 12.79; Ru 0.88 -3.52 12.79; Ru 0.88 3.63 12.79; Ru -3.58 -2.06 12.82; Ru 7.62 -3.07 10.68; Ru -7.42 3.59 10.72; Ru 4.40 -0.58 12.79; Ru 7.62 -3.07 -10.77; Ru -1.80 -4.16 12.79; Ru 3.49 -3.07 12.89; Ru -4.49 2.56 12.82; Ru -7.43 4.61 -10.71; Ru -5.31 0.05 12.79; Ru 3.49 4.09 12.89; Ru -3.58 5.10 12.82; Ru 6.16 -2.54 12.82; Ru 5.19 -5.10 12.79; Ru -7.20 2.06 12.79; Ru -6.23 4.61 12.82; Ru 7.90 -4.60 12.82"}, "run_times": ["relaxations with the learned potential PET-MAD, which propose the guest's sites, 3 runs (96 to 252 atoms): 178 to 332 s each on 16 vCPUs (AMD EPYC, Intel Xeon).", "r²SCAN relaxation, 4 runs (96 to 97 atoms): 79 to 492 s each on 8 vCPUs (AMD EPYC, Intel Xeon).", "r²SCAN single point, with a search for lower electronic states, in the DFT code, 2 runs (96 atoms): 659 to 940 s each on 8 vCPUs (AMD EPYC).", "PBEsol stresses of the perfect crystal, for its lattice, in the DFT code (2 atoms): 13 s on 16 vCPUs (AMD EPYC).", "PBEsol single point, with a search for lower electronic states, in the DFT code, 2 runs (96 atoms): 295 to 524 s each on 8 vCPUs (AMD EPYC).", "RPBE stresses of the perfect crystal, for its lattice, in the DFT code (2 atoms): 13 s on 16 vCPUs (AMD EPYC).", "RPBE single point, with a search for lower electronic states, in the DFT code, 2 runs (96 atoms): 255 to 460 s each on 8 vCPUs (AMD EPYC).", "r²SCAN relaxation, 8 runs (252 atoms): 442 to 860 s each on 16 vCPUs (AMD EPYC, Intel Xeon, Intel Xeon 6975P-C).", "r²SCAN single point, with a search for lower electronic states, in the DFT code (252 atoms): 1,792 s on 32 vCPUs (AMD EPYC).", "r²SCAN single point, with a search for lower electronic states, in the DFT code, 7 runs (252 atoms): 83 to 151 s each on one H100.", "PBEsol single point, with a search for lower electronic states, in the DFT code, 2 runs (252 atoms): 53 to 60 s each on one H100.", "PBEsol single point, with a search for lower electronic states, in the DFT code, 2 runs (252 atoms): 43 to 59 s each on one H200.", "RPBE single point, with a search for lower electronic states, in the DFT code, 2 runs (252 atoms): 46 to 66 s each on one H100.", "RPBE single point, with a search for lower electronic states, in the DFT code, 2 runs (252 atoms): 46 to 59 s each on one H200.", "r²SCAN relaxation (252 atoms): 26 s on one H200.", "r²SCAN relaxation, 3 runs (252 to 253 atoms): 552 to 674 s each on 32 vCPUs (Intel Xeon 6975P-C).", "r²SCAN relaxation (252 atoms): 28 s on one H100.", "r²SCAN single point, with a search for lower electronic states, in the DFT code (252 atoms): 132 s on one H200."]}